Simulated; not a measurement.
{"reaction": "Rh(CH3)2Cl + Al(CH3)3 → Rh(CH3)3 + Al(CH3)2Cl", "what": "Exchange of ligands in the gas: Cl on Rh changes places with CH3 on the Al of Al(CH3)3.", "about": "One reaction of two uncharged molecules in the gas. The first is a precursor for atomic layer or chemical vapour deposition, a fragment of one or the product of its earlier exchanges, and the other a co-reactant, etchant, by-product or radical that it may meet. Such reactions run where doses overlap, and are only analogues of those on a surface. The reaction was listed by rule, so the same pair may react faster in another way, and its molecules may never have been made. Each is taken as a monomer, though some, such as BH3 and many of Al's, dimerise. Formulas show which atoms are joined, and no multiple bonds.", "method": {"program": "PySCF 2.15.1, in Gaussian basis sets with density fitting. Elements beyond Kr have scalar-relativistic core potentials, and lighter ones no relativity.", "search": "The learned potential OrbMol-v2 searched each molecule's shapes, conformers and spins. It sought the path from random guesses with the bonds half made, and by drawing the free molecules together, and followed each saddle down on both sides. Isomers of one complex are taken to interconvert freely.", "structures": "The lowest few forms of each molecule and the lowest path's saddles were relaxed in ωB97X-D3(BJ), in def2-TZVP with def2-SVP on C and H. So were that path's intermediates, and the reactants' complex and the deepest one where the potential binds them by over 34 kJ/mol, in one whole spin. That functional also gave the harmonic vibrations (by finite differences), the dipoles, the Mayer bond orders and the Hirshfeld charges, whose free atoms are spherical, spin-restricted Hartree–Fock ones.", "energies": "Single points on those structures in def2-TZVPD, with no counterpoise correction. ωB97M-V is the main method, and each molecule has the spin that is lowest in it. Open shells are unrestricted, and so is a singlet saddle, pair's complex or molecule with a partly filled d shell, where ωB97X-D3(BJ) finds that lower. Those states were tested for stability only in that functional, from which the others start. The d⁰ molecules of Cr, Ru and Os were tested too, unless a doubt says otherwise, but are taken as open shells only where all four functionals prefer that by 8 kJ/mol or more, since exact exchange favours it. Other singlet molecules are restricted and untested. r²SCAN has no exact exchange, and usually puts barriers too low. Spin–orbit coupling is left out, but for the levels of free O, OH and halogen atoms, which are from separate first-order PBE0 runs in our DFT code.", "CCSD(T)": "On restricted Hartree–Fock orbitals with a frozen core, in def2-TZVPP, plus MP2's change on going to def2-QZVPP. It isn't extrapolated to a complete basis. Transition metals' outer s and p shells, and the d shells of Ga to Br and In to I, are correlated in these valence bases with no counterpoise correction, which overbinds their saddles and complexes (by up to 26 kJ/mol, or 39%, in a few tests in MP2).", "thermal_terms": "Ideal gases at 1 bar, of rigid rotors with unscaled harmonic vibrations, each in one conformer. The entropy of modes under about 100 cm⁻¹ is damped by Grimme's formula. All the methods share these terms.", "rates": "Transition-state theory from the free reactants over each saddle, with Eckart's tunnelling. That is in series with their meeting, as hard spheres 5 Å across, and with the products' parting, by detailed balance with such a meeting (or for a single product, with its falling apart at kT/h). They're forward rates, in the limit of high pressure, with any complex in a steady state. An error of 10 kJ/mol changes one eightfold at 300 °C. The shared entropies' error can be tenfold too, and isn't in the spread."}, "known_errors": ["Against measurements on small molecules, ωB97M-V missed three of our five marks. Its reaction enthalpies are off by 7 kJ/mol on average (8%) in 27 cases with no transition metal, which passed, and by 20 (24%) in 14 with one, which missed. Its 16 rates of abstraction are off threefold on average, which passed. Its 12 other rates are off twentyfold, and their changes between like cases by 106%, which missed. The worst are its only two of transition metals: Ti(NMe2)4 with NH3 is ten million times too slow, for no known reason, and Fe(CO)4 with H2, which changes spin, 20,000 times too fast. Its 20 activation energies are off by 7 kJ/mol (42%), which missed. In that order CCSD(T), which lacks that Ti case, is off by 6%, 16%, elevenfold, eightfold and 21%. Four more cases have no calculated rate. Nearly all the rates are of silanes and germanes, and none is of Mo, W, Ru, Rh or Ir, nor of an exchange between centres, a silylation, an addition to an oxo or a transfer of O.", "In 47 random cases with a rate, most of them small, a separate search from other random starts gave one over ten times higher in 1 (2%), by 300,000 times, and over ten times lower in 2.", "DFT refines only the potential's lowest saddle for a stage, unless that fails. "], "molecules": {"Rh(CH3)2Cl": {"spin": "singlet", "reacting_bonds": ["Rh–Cl 2.19 Å, order 1.00"], "charges_e": ["Rh +0.41"], "dipole_D": 3.71, "symmetry_number": 1}, "Al(CH3)3": {"spin": "singlet", "reacting_bonds": ["Al–C 1.96 Å, order 1.05"], "dipole_D": 0.01, "symmetry_number": 6}, "Rh(CH3)3": {"spin": "singlet", "reacting_bonds": ["Rh–C 1.97 Å, order 1.07"], "charges_e": ["Rh +0.37"], "dipole_D": 1.23, "symmetry_number": 3}, "Al(CH3)2Cl": {"spin": "singlet", "reacting_bonds": ["Al–Cl 2.11 Å, order 1.14"], "charges_e": ["Al +0.58"], "dipole_D": 2.18, "symmetry_number": 2}}, "reaction_enthalpy_at_298_K_kJ_mol": {"ωB97M-V": -87.9, "PW6B95-D3(BJ)": -89.8, "PBE0-D3(BJ)": -91.6, "r²SCAN-D4": -95.6, "CCSD(T)": -96.5, "range": "8.6 kJ/mol, 9% of their mean size", "signs": "agree"}, "of_which_zero_point_kJ_mol": 2.9, "reaction_entropy_at_298_K_J_mol_K": -8.6, "ωB97M-V_reaction_free_energy_at_1_bar_kJ_mol": {"100 °C": -85.0, "200 °C": -84.6, "300 °C": -84.1, "400 °C": -83.7}, "paths": [{"whole_spin": "singlet", "tries": 64, "path": "The lowest found. A lower one may exist.", "stages": [{"no_barrier": "On the potential the free reactants can fall together into an intermediate with both the old and the new bonds with no barrier. ωB97X-D3(BJ) single points at 15 places on that approach, from +4 to -121 kJ/mol over those molecules in their lowest spins, show none over 4 kJ/mol, though one between two of them wouldn't show, and that functional and basis tend to bind more than ωB97M-V does."}, {"no_saddle_in_DFT": "On the potential the free products can fall together into an intermediate with both the old and the new bonds with no barrier. ωB97X-D3(BJ) single points at 17 places on that approach, from +4 to -132 kJ/mol over those molecules in their lowest spins, rise by 31 kJ/mol, so there may be a barrier of up to about that, but a search from their top found no saddle of this reaction."}], "lowest_complexes_found": [{"what": "an intermediate with both the old and the new bonds", "enthalpy_over_the_free_reactants_at_298_K_kJ_mol": {"ωB97M-V": -181.4, "PW6B95-D3(BJ)": -184.2, "PBE0-D3(BJ)": -182.2, "r²SCAN-D4": -190.9, "range": "9.5 kJ/mol, 5% of their mean size", "signs": "agree"}, "entropy_at_298_K_J_mol_K": -202.8, "parting": ["Rh–Cl 2.60 Å, order 0.35", "Al–C 2.31 Å, order 0.30"], "forming": ["Rh–C 2.05 Å, order 0.89", "Al–Cl 2.19 Å, order 0.81"], "other_bonds_between_the_two": ["Rh–Al 2.43 Å, order 0.38", "Rh–C 2.59 Å, order 0.18"], "charge_on_the_first_reactants_atoms_e": -0.08}, {"what": "the reactants' complex", "enthalpy_over_the_free_reactants_at_298_K_kJ_mol": {"ωB97M-V": -111.2, "PW6B95-D3(BJ)": -112.7, "PBE0-D3(BJ)": -108.2, "r²SCAN-D4": -112.7, "range": "4.5 kJ/mol, 4% of their mean size", "signs": "agree"}, "entropy_at_298_K_J_mol_K": -203.4, "parting": ["Rh–Cl 2.28 Å, order 0.76", "Al–C 2.01 Å, order 0.87"], "forming": ["Rh–C 2.56 Å, order 0.20", "Al–Cl 2.35 Å, order 0.49"], "other_bonds_between_the_two": ["Rh–Al 2.53 Å, order 0.21", "Rh–C 2.57 Å, order 0.20"], "charge_on_the_first_reactants_atoms_e": 0.15}]}], "rates": {"no_saddle": "The methods enter only by the reaction's free energy, so their agreement says nothing of the rate's error.", "°C": [100, 200, 300, 400], "log10_rate_constant_cm3_per_molecule_and_s": {"hard spheres": [-9.5, -9.5, -9.4, -9.4]}, "ωB97M-V_log10_chance_per_collision": [0.0, 0.0, 0.0, 0.0], "ωB97M-V_limited_at_300_°C_by": "the reactants' meeting, so this is only a ceiling, and the need to line up can make the real rate far lower"}, "doubts": ["Some of these results are doubtful; see the notes after them."], "notes_on_the_results": {"doubts": ["A stage of the singlet path has no saddle in DFT, and its rate takes that stage to be no bottleneck."]}, "run_times": ["search over shapes, conformers and spins, with the learned potential OrbMol-v2, 4 runs (10 to 13 atoms): 26 to 43 s each on 4 vCPUs (AMD EPYC).", "ωB97X-D3(BJ) relaxations and vibrations, and single points in four functionals, in PySCF, 2 runs (10 to 13 atoms): 170 to 218 s each on 8 vCPUs (AMD EPYC, Intel Xeon).", "ωB97X-D3(BJ) relaxations and vibrations, and single points in four functionals, in PySCF, 2 runs (10 to 13 atoms): 141 to 320 s each on 4 vCPUs (AMD EPYC).", "search for a reaction's path, with the learned potential OrbMol-v2 (23 atoms): 890 s on 16 vCPUs (AMD EPYC).", "ωB97X-D3(BJ) single points along a path, in PySCF (23 atoms): 790 s on 8 vCPUs (Intel Xeon).", "ωB97X-D3(BJ) single points along a path, and a saddle search from its top, in PySCF (23 atoms): 6,751 s on 8 vCPUs (AMD EPYC).", "ωB97X-D3(BJ) relaxation of a complex, its vibrations, and single points in four functionals, in PySCF, 2 runs (23 atoms): 2,067 to 3,427 s each on 8 vCPUs (AMD EPYC, Intel Xeon).", "CCSD(T) in a triple-zeta basis, and MP2 in that and a quadruple-zeta one, in PySCF, 3 runs (10 to 13 atoms): 167 to 712 s each on 8 vCPUs (AMD EPYC, Intel Xeon).", "CCSD(T) in a triple-zeta basis, and MP2 in that and a quadruple-zeta one, in PySCF (13 atoms): 655 s on 16 vCPUs (AMD EPYC)."]}